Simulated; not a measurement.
{"formula": "La2NiGa6", "space_group": "Fm-3m", "property": "Bader charges", "method": {"name": "r²SCAN, with Bader's analysis of the density", "program": "our DFT code", "known_error": "In our tests on over 100 crystals, our DFT code's and VASP's mean charges of an element differed by 0.01 e in the median, and by about 0.3 e at most, in perchlorates, where our DFT code's match a calculation with all the electrons."}, "notes": ["A Bader charge is not an oxidation state: in a salt it's usually smaller, and in an alloy it also counts how the atoms share the space.", "Our own script averages the atoms' charges, and gives any maximum of the density on a bond between two like atoms of a non-metal or metalloid to those atoms.", "Electrons between the atoms, as in an electride, count as an atom's unless the density has a maximum there."], "structure": {"cell": {"a": 8.909}, "sites": [["La", "8c", 0.25, 0.25, 0.25], ["Ni", "4a", 0, 0, 0], ["Ga", "24e", 0.2812, 0, 0]], "relaxed_in": "r²SCAN", "starting_structure": "a guess, made by putting other elements into a known structure and scaling its cell"}, "values": {"mean_charges_e": {"La": 1.33, "Ni": -0.36, "Ga": -0.38}, "mean_basin_volumes_Å3": {"La": 21.8, "Ni": 15.7, "Ga": 19.6}}, "ground_state": {"method": "r²SCAN", "program": "our DFT code", "energy_above_hull_meV_per_atom": 75, "magnetic_order": "none"}, "run_times": {"this_property": ["Our DFT code, r²SCAN single point with Bader charges (9 atoms, 8×8×8 k-mesh): 17 s on 4 vCPUs (AMD EPYC)."]}}